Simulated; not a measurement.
{"formula": "Ba5GaRh2O11", "space_group": "Pnma", "property": "Bader charges", "method": {"name": "r²SCAN, with Bader's analysis of the density", "program": "our DFT code", "known_error": "In our tests on over 100 crystals, our DFT code's and VASP's mean charges of an element differed by 0.01 e in the median, and by about 0.3 e at most, in perchlorates, where our DFT code's match a calculation with all the electrons."}, "notes": ["Sites are numbered by element in the order of the structure's list, and are given only where an element's atoms differ by 0.05 e or more.", "A Bader charge is not an oxidation state: in a salt it's usually smaller, and in an alloy it also counts how the atoms share the space.", "Our own script averages the atoms' charges, and gives any maximum of the density on a bond between two like atoms of a non-metal or metalloid to those atoms.", "The remaining notes are on the crystal's structure and ground state.", "r²SCAN can choose the wrong magnetic order, or give one to a crystal that really has none."], "caution": "The crystal's structure or ground state is in some doubt; see the notes after the results.", "structure": {"cell": {"a": 18.891, "b": 5.808, "c": 11.094}, "sites": [["Ba", "4c", 0.0273, 0.25, 0.1053], ["Ba", "4c", 0.0681, 0.25, 0.4724], ["Ba", "4c", 0.2474, 0.25, 0.8731], ["Ba", "4c", 0.3295, 0.25, 0.5509], ["Ba", "4c", 0.3637, 0.25, 0.1944], ["Ga", "4c", 0.1904, 0.25, 0.2418], ["Rh", "4c", 0.0666, 0.25, 0.7931], ["Rh", "4c", 0.4372, 0.25, 0.7986], ["O", "4c", 0.1494, 0.25, 0.6907], ["O", "4c", 0.2323, 0.25, 0.0949], ["O", "4c", 0.2521, 0.25, 0.366], ["O", "4c", 0.4108, 0.25, 0.9651], ["O", "4c", 0.4709, 0.25, 0.6251], ["O", "8d", 0.0148, 0.0209, 0.6812], ["O", "8d", 0.1004, 0.0169, 0.9008], ["O", "8d", 0.1349, 0.5088, 0.2553]], "relaxed_in": "r²SCAN", "starting_structure": "a guess, made by putting other elements into another crystal's structure, and relaxing or resizing it with learned potentials"}, "values": {"mean_charges_e": {"Ba": 1.59, "Ga": 1.85, "Rh": 1.65, "O": -1.19}, "charges_of_unlike_sites_e": {"O1": -1.13, "O2": -1.39, "O3": -1.4, "O4": -1.12, "O5": -1.1, "O6": -1.09, "O7": -1.11, "O8": -1.29}, "mean_basin_volumes_Å3": {"Ba": 23.7, "Ga": 8.5, "Rh": 10.3, "O": 14.3}}, "ground_state": {"method": "r²SCAN", "program": "our DFT code", "energy_above_hull_meV_per_atom": 0, "magnetic_order": "ferromagnetic", "kind_of_order_is_decided_in_this_method": false}, "notes_on_the_results": {"notes": ["The remaining notes are on the crystal's structure and ground state.", "The magnetic order is undecided, since the lowest states are too close to rank with confidence.", "The gap depends on the order: in r²SCAN and on the same k-points, another state, with opposed spins and no net moment, has a gap that is 0.10 eV wider.", "Without a U, the gap in r²SCAN of a compound with moments on an open d shell can be several times too narrow.", "The ground state leaves out spin–orbit coupling, which is strong on Rh, and can change or remove the moments, and with them the order and any gap."]}, "run_times": {"this_property": ["Our DFT code, r²SCAN single point with Bader charges (76 atoms, 36 k-points, spin-polarised): 6.9 min on 16 vCPUs (Intel Xeon)."]}}